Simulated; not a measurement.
{"material": "C2/m Ga₄GeO₈(20-1) on I4/mcm SrS₂(100)", "family": "junctions of semiconductors and insulators", "design": {"substrate": "SrS2", "film": "Ga4GeO8", "fit": 1}, "method": "One abrupt interface between two stoichiometric slabs in vacuum, at 0 K, with the film strained to the substrate. Indices are on the axes of each space group's standard setting. Each crystal was relaxed beforehand in r²SCAN+rVV10 in VASP. The learned potential PET-MAD ranked its faces and endings, and with D3 chose the arrangement, and but for magnetic metals and some other magnets set the film's thinning and inner displacements and each slab's far face, which DFT holds as they are. r²SCAN+rVV10 in our DFT code (PAW, 480 eV, dipole correction) relaxed up to 6 Å on each side of the interface, and the same atoms of each slab alone, for up to three pairs of endings. The values are those of the pair with the highest work of separation less the cost of its two cuts, which is the potential's less what the bare slabs gain in DFT. Band edges are those of the unstrained bulk crystals in HSE06, plus any spin–orbit shift from r²SCAN in VASP, lined up by the atoms' potentials in each slab's middle, and followed to the interface along any field there.", "check_against_measurements": {"summary": "The valence offsets were compared with published measurements on 103 pairs, whatever face was measured, and the conduction offsets on 40, many of them derived from measured gaps. They were 0.91 and 0.93 eV off (root mean square). Half of the valence offsets were within 0.38 eV, but 19 missed by over 1 eV, and the worst by 3.9 eV. Sorted afterwards, those with a face that is said to be made neutral by a partly filled plane, or with a warning of a field, did no better than predicting no change, and those with a gap of over 6 eV were about 1.2 eV off. The work and the dipole are unchecked. About a fifth of the library was added after this comparison: most of its magnets, ordered alloys and semimetals, every crystal of over 24 atoms, and those with Pr, Nd or a noble gas.", "properties": {"valence offset": {"bar": "missed, with a mean error in a change of 0.92 eV, against a bar of 0.35 and 1.76 for predicting no change", "least_change_taken_as_resolved": "0.95 eV"}, "conduction offset": {"bar": "missed, with a mean error in a change of 0.70 eV, against a bar of 0.35 and 1.42 for predicting no change", "least_change_taken_as_resolved": "0.95 eV"}}}, "known_limit": "Our DFT code often warns that a k-mesh, which is shifted off Γ, lacks the crystal's symmetry. For 107 bulk crystals with that warning, the HSE06 gaps were within 0.1 eV of VASP's. Its effect on the slabs is untested.", "warnings": ["Nothing tests how far the two crystals would react in time, or whether this interface could be grown. Other faces, endings or oxygen contents can give very different values."], "caution": "Some of these results are doubtful; see the notes after them.", "substrate": {"formula": "SrS2", "space_group": "I4/mcm", "lattice_lengths_A": [6.103, 6.103, 7.635], "face": "(100)", "cells_in_the_ending": 1, "outer_planes_before_relaxing": "S₂, Sr₂ at 0.7 Å, S₂ at 1.5 Å", "on_the_relaxed_bare_face": "each element's outermost atom lies at a depth of 0.0 Å for S and 0.9 Å for Sr", "hse06_gap_eV": 2.38, "r2scan_rvv10_gap_without_spin_orbit_coupling_eV": 1.68, "spin_orbit_coupling_included": true, "bare_ionisation_energy_eV": 4.91, "bare_electron_affinity_eV": 2.53}, "film": {"formula": "Ga4GeO8", "space_group": "C2/m", "lattice_lengths_A": [12.183, 3.007, 9.402], "face": "(20-1)", "cells_in_the_ending": 1, "outer_planes_before_relaxing": "O, Ga at 1.0 Å, GaO₂ at 2.2 Å, O at 2.6 Å", "on_the_relaxed_bare_face": "each element's outermost atom lies at a depth of 0.0 Å for O, 0.8 Å for Ga and 3.1 Å for Ge", "note": "The lattice lengths are the unstrained crystal's, and the bare levels the strained film's.", "hse06_gap_eV": 4.25, "r2scan_rvv10_gap_without_spin_orbit_coupling_eV": 3.02, "spin_orbit_coupling_included": true, "bare_ionisation_energy_eV": 9.94, "bare_electron_affinity_eV": 5.69}, "fit": "4 cells of Ga₄GeO₈(20-1) on 2 of SrS₂(100), with [010] along [010], in 93.2 Å² and 228 atoms; the film is strained by +1.5% and −1.1% in the plane and −0.3% along its normal", "values": {"valence_offset_eV": -3.96, "conduction_offset_eV": -2.08, "work_of_separation_J_per_m2": 0.49, "shortest_distance_across_A": 2.36, "interface_dipole_eV": 1.08, "alignment": "staggered (type II), with the lower conduction edge in Ga₄GeO₈ and the higher valence edge in SrS₂"}, "standard_errors": {"valence_offset_eV": 0.2, "conduction_offset_eV": 0.2, "interface_dipole_eV": 0.2}, "definitions": {"valence_offset_eV": "The film's valence edge less the substrate's.", "conduction_offset_eV": "The film's conduction edge less the substrate's.", "work_of_separation_J_per_m2": "The energy to part the interface into two relaxed slabs, with the film still strained.", "shortest_distance_across_A": "The shortest distance between an atom of the substrate and one of the film.", "interface_dipole_eV": "How far joining raises the film's levels against the substrate's, from where a common vacuum level puts them.", "standard_errors": "Rough allowances for tied endings, a field in a slab, charge in r²SCAN's bands or a semimetal's gap on the k-mesh. They aren't statistical, and leave out the method's own error."}, "search": ["the learned potential PET-MAD, with D3's dispersion, relaxed 32 placings, and has a work of separation of 0.57 J/m² for this one", "SrS₂ ends, before relaxing and in one cell of its face, in S₂, Sr₂ at 0.7 Å, S₂ at 1.5 Å", "Ga₄GeO₈ ends, before relaxing and in one cell of its face, in O, Ga at 1.0 Å, GaO₂ at 2.2 Å, O at 2.6 Å"], "other_endings": [], "bonding": "shortest distance across 2.36 Å (Ga–S, the film's atom first); contacts within 1.17 times their covalent radii and 0.7 Å of both atoms' shortest: Ga–S 1.1 per nm² at 2.36 Å, O–Sr 3.2 per nm² at 2.46–2.64 Å, Ga–Sr 1.1 per nm² at 3.26 Å", "structure": {"cell_A": [[6.103, 0.0, 0.0], [0.0, 15.271, 0.0], [0.0, 0.0, 50.4]], "symbols": "S S Sr Sr S S S S Sr Sr S S S S Sr Sr S S S S Sr Sr S S S S Sr Sr S S S S Sr Sr S S S S Sr Sr S S S S Sr Sr S S S S Sr Sr S S S S Sr Sr S S S S Sr Sr S S S S Sr Sr S S O Ga O O Ga O Ge O Ga O O Ga O O Ga O O Ga O Ge O Ga O O Ga O O Ga O O Ga O Ge O Ga O O Ga O O Ga O O Ga O Ge O Ga O O Ga O O Ga O O Ga O Ge O Ga O O Ga O O Ga O O Ga O Ge O Ga O O Ga O O Ga O O Ga O Ge O Ga O O Ga O O Ga O O Ga O Ge O Ga O O Ga O O Ga O O Ga O Ge O Ga O O Ga O O Ga O O Ga O Ge O Ga O O Ga O O Ga O O Ga O Ge O Ga O O Ga O O Ga O O Ga O Ge O Ga O O Ga O", "substrate_atoms": 72, "positions_from_the_learned_potential_A": [[0.89, 0.0, 6.67], [5.22, 3.82, 6.67], [3.06, 5.73, 7.56], [3.05, 1.91, 7.56], [5.44, 7.64, 8.1], [0.67, 3.82, 8.1], [3.75, 3.82, 9.79], [2.35, 0.0, 9.78], [0.0, 1.91, 10.48], [0.0, 5.73, 10.48], [2.28, 3.82, 11.29], [3.83, 7.64, 11.29], [0.74, 0.0, 12.82], [5.36, 3.82, 12.82], [3.05, 5.73, 13.56], [3.05, 1.91, 13.56], [5.36, 7.64, 14.31], [0.74, 3.82, 14.31], [3.79, 3.82, 15.87], [2.31, 0.0, 15.87], [0.0, 1.91, 16.61], [0.0, 5.73, 16.61], [2.31, 3.82, 17.36], [3.79, 7.64, 17.36], [0.78, 15.26, 18.84], [5.37, 3.83, 18.89], [3.06, 5.72, 19.75], [3.08, 1.91, 19.71], [5.38, 7.58, 20.4], [0.73, 3.86, 20.41], [3.86, 3.78, 22.0], [2.31, 0.0, 21.98], [0.09, 1.93, 22.56], [0.04, 5.72, 22.99], [2.33, 3.68, 23.43], [3.77, 7.71, 23.4], [0.89, 7.64, 6.67], [5.22, 11.45, 6.67], [3.06, 13.36, 7.56], [3.05, 9.55, 7.56], [5.44, 0.0, 8.1], [0.67, 11.46, 8.1], [3.75, 11.45, 9.79], [2.35, 7.64, 9.78], [0.0, 9.54, 10.48], [0.0, 13.36, 10.48], [2.28, 11.45, 11.29], [3.83, 0.0, 11.29], [0.74, 7.64, 12.82], [5.36, 11.45, 12.82], [3.05, 13.36, 13.56], [3.05, 9.54, 13.56], [5.36, 15.27, 14.31], [0.74, 11.45, 14.31], [3.79, 11.45, 15.87], [2.31, 7.64, 15.87], [0.0, 9.54, 16.61], [0.0, 13.36, 16.61], [2.31, 11.45, 17.36], [3.79, 15.27, 17.36], [0.74, 7.62, 18.88], [5.31, 11.46, 18.85], [3.05, 13.36, 19.72], [3.02, 9.54, 19.7], [5.45, 15.26, 20.39], [0.66, 11.45, 20.39], [3.71, 11.42, 22.04], [2.23, 7.67, 21.97], [6.01, 9.5, 22.56], [6.08, 13.35, 22.73], [2.1, 11.24, 23.36], [3.97, 0.19, 23.24], [1.64, 9.19, 43.73], [0.12, 8.98, 42.88], [1.64, 15.1, 41.72], [0.12, 10.42, 41.51], [1.64, 11.7, 41.29], [0.12, 12.88, 41.4], [0.12, 14.6, 40.67], [1.64, 8.61, 39.84], [0.12, 9.72, 39.58], [1.64, 11.16, 39.43], [1.64, 14.06, 39.5], [1.64, 12.67, 38.31], [0.12, 9.59, 37.65], [0.12, 12.6, 37.31], [1.64, 9.49, 36.64], [0.12, 0.34, 35.62], [1.64, 10.97, 35.49], [0.12, 12.34, 35.39], [1.64, 13.47, 35.08], [1.64, 15.18, 34.45], [0.12, 9.25, 33.83], [1.64, 10.38, 33.52], [0.12, 11.74, 33.42], [0.12, 14.75, 33.29], [0.12, 13.22, 32.27], [1.64, 10.12, 31.6], [1.64, 13.13, 31.26], [0.12, 10.0, 30.63], [0.11, 8.64, 29.4], [0.12, 11.52, 29.5], [1.64, 12.95, 29.36], [0.12, 14.06, 29.04], [1.65, 8.09, 28.24], [1.65, 9.79, 27.5], [0.11, 10.94, 27.67], [1.61, 12.25, 27.4], [1.65, 15.23, 27.18], [1.66, 13.68, 26.11], [0.12, 13.64, 25.16], [3.17, 1.55, 43.73], [1.65, 1.35, 42.88], [3.17, 7.46, 41.72], [1.64, 2.78, 41.51], [3.17, 4.06, 41.29], [1.64, 5.25, 41.4], [1.64, 6.96, 40.67], [3.17, 0.98, 39.84], [1.64, 2.09, 39.58], [3.17, 3.53, 39.43], [3.17, 6.42, 39.5], [3.17, 5.03, 38.31], [1.64, 1.95, 37.65], [1.64, 4.96, 37.31], [3.17, 1.86, 36.64], [1.64, 7.97, 35.62], [3.17, 3.34, 35.49], [1.64, 4.7, 35.39], [3.17, 5.83, 35.08], [3.17, 7.54, 34.45], [1.64, 1.61, 33.83], [3.17, 2.75, 33.52], [1.64, 4.11, 33.42], [1.64, 7.11, 33.29], [1.64, 5.59, 32.27], [3.17, 2.48, 31.6], [3.17, 5.49, 31.26], [1.65, 2.38, 30.63], [1.65, 1.0, 29.41], [1.66, 3.89, 29.48], [3.16, 5.33, 29.33], [1.63, 6.42, 29.02], [3.17, 0.45, 28.26], [3.18, 2.15, 27.52], [1.67, 3.33, 27.63], [3.14, 4.63, 27.3], [3.18, 7.56, 27.14], [3.16, 6.09, 25.88], [1.51, 6.08, 25.14], [4.7, 9.19, 43.73], [3.17, 8.98, 42.88], [4.69, 15.1, 41.72], [3.17, 10.42, 41.51], [4.69, 11.7, 41.29], [3.17, 12.88, 41.4], [3.17, 14.6, 40.67], [4.69, 8.61, 39.84], [3.17, 9.72, 39.58], [4.7, 11.16, 39.43], [4.69, 14.06, 39.5], [4.7, 12.67, 38.31], [3.17, 9.59, 37.65], [3.17, 12.6, 37.31], [4.7, 9.49, 36.64], [3.17, 0.34, 35.62], [4.7, 10.97, 35.49], [3.17, 12.34, 35.39], [4.7, 13.47, 35.08], [4.7, 15.18, 34.45], [3.17, 9.25, 33.83], [4.69, 10.38, 33.52], [3.17, 11.74, 33.42], [3.17, 14.75, 33.29], [3.17, 13.22, 32.27], [4.7, 10.12, 31.6], [4.7, 13.13, 31.26], [3.17, 10.02, 30.61], [3.16, 8.62, 29.4], [3.17, 11.52, 29.46], [4.7, 12.95, 29.36], [3.17, 14.05, 29.02], [4.67, 8.09, 28.25], [4.68, 9.8, 27.5], [3.17, 11.0, 27.59], [4.74, 12.26, 27.4], [4.71, 15.25, 27.18], [4.7, 13.71, 26.13], [3.19, 13.34, 25.29], [0.12, 1.55, 43.73], [4.7, 1.35, 42.88], [0.12, 7.46, 41.72], [4.7, 2.78, 41.51], [0.12, 4.06, 41.29], [4.69, 5.25, 41.4], [4.69, 6.96, 40.67], [0.12, 0.98, 39.84], [4.69, 2.09, 39.58], [0.12, 3.53, 39.43], [0.12, 6.42, 39.5], [0.12, 5.03, 38.31], [4.7, 1.95, 37.65], [4.7, 4.96, 37.31], [0.12, 1.86, 36.64], [4.7, 7.97, 35.62], [0.12, 3.34, 35.49], [4.7, 4.7, 35.39], [0.12, 5.83, 35.08], [0.12, 7.54, 34.45], [4.69, 1.61, 33.83], [0.12, 2.75, 33.52], [4.69, 4.11, 33.42], [4.7, 7.11, 33.29], [4.7, 5.59, 32.27], [0.12, 2.48, 31.6], [0.12, 5.49, 31.26], [4.69, 2.38, 30.62], [4.7, 0.99, 29.41], [4.68, 3.89, 29.47], [0.12, 5.31, 29.37], [4.7, 6.42, 29.02], [0.12, 0.46, 28.26], [0.12, 2.17, 27.5], [4.68, 3.35, 27.61], [0.13, 4.61, 27.44], [0.09, 7.64, 27.18], [0.1, 6.05, 26.25], [4.79, 5.67, 25.21]], "relaxed_positions_A": [[0.89, 0.0, 6.67], [5.22, 3.82, 6.67], [3.06, 5.73, 7.56], [3.05, 1.91, 7.56], [5.44, 7.64, 8.1], [0.67, 3.82, 8.1], [3.75, 3.82, 9.79], [2.35, 0.0, 9.78], [0.0, 1.91, 10.48], [0.0, 5.73, 10.48], [2.28, 3.82, 11.29], [3.83, 7.64, 11.29], [0.74, 0.0, 12.82], [5.36, 3.82, 12.82], [3.05, 5.73, 13.56], [3.05, 1.91, 13.56], [5.36, 7.64, 14.31], [0.74, 3.82, 14.31], [3.79, 3.82, 15.87], [2.31, 0.0, 15.87], [0.0, 1.91, 16.61], [0.0, 5.73, 16.61], [2.31, 3.82, 17.36], [3.79, 7.64, 17.36], [0.79, 15.27, 18.88], [5.36, 3.83, 18.91], [3.06, 5.7, 19.72], [3.07, 1.91, 19.71], [5.35, 7.57, 20.43], [0.73, 3.87, 20.43], [3.8, 3.79, 22.07], [2.4, 0.0, 22.08], [0.08, 1.91, 22.54], [0.02, 5.71, 22.92], [2.26, 3.68, 23.52], [3.74, 7.93, 23.54], [0.89, 7.64, 6.67], [5.22, 11.45, 6.67], [3.06, 13.36, 7.56], [3.05, 9.55, 7.56], [5.44, 0.0, 8.1], [0.67, 11.46, 8.1], [3.75, 11.45, 9.79], [2.35, 7.64, 9.78], [0.0, 9.54, 10.48], [0.0, 13.36, 10.48], [2.28, 11.45, 11.29], [3.83, 0.0, 11.29], [0.74, 7.64, 12.82], [5.36, 11.45, 12.82], [3.05, 13.36, 13.56], [3.05, 9.54, 13.56], [5.36, 15.27, 14.31], [0.74, 11.45, 14.31], [3.79, 11.45, 15.87], [2.31, 7.64, 15.87], [0.0, 9.54, 16.61], [0.0, 13.36, 16.61], [2.31, 11.45, 17.36], [3.79, 15.27, 17.36], [0.75, 7.62, 18.96], [5.32, 11.46, 18.86], [3.05, 13.37, 19.71], [3.04, 9.56, 19.67], [5.42, 15.27, 20.39], [0.67, 11.46, 20.39], [3.72, 11.41, 22.07], [2.28, 7.68, 22.06], [6.05, 9.55, 22.51], [6.1, 13.38, 22.67], [2.07, 11.26, 23.38], [4.01, 0.19, 23.44], [1.65, 9.14, 43.68], [0.12, 8.94, 42.83], [1.64, 15.05, 41.67], [0.12, 10.37, 41.46], [1.65, 11.65, 41.24], [0.12, 12.84, 41.35], [0.12, 14.55, 40.61], [1.64, 8.57, 39.79], [0.12, 9.68, 39.53], [1.65, 11.12, 39.38], [1.65, 14.01, 39.45], [1.65, 12.62, 38.26], [0.12, 9.54, 37.59], [0.12, 12.56, 37.26], [1.65, 9.45, 36.59], [0.12, 0.29, 35.56], [1.65, 10.93, 35.44], [0.12, 12.29, 35.33], [1.65, 13.42, 35.03], [1.65, 15.13, 34.4], [0.12, 9.2, 33.77], [1.65, 10.34, 33.47], [0.12, 11.7, 33.36], [0.12, 14.7, 33.24], [0.12, 13.18, 32.21], [1.65, 10.07, 31.54], [1.65, 13.09, 31.21], [0.12, 9.98, 30.56], [0.11, 8.64, 29.33], [0.12, 11.5, 29.46], [1.64, 12.94, 29.29], [0.13, 14.07, 29.04], [1.65, 8.07, 28.16], [1.65, 9.79, 27.44], [0.11, 10.94, 27.62], [1.6, 12.25, 27.39], [1.65, 15.19, 27.14], [1.66, 13.65, 26.05], [0.13, 13.58, 25.11], [3.17, 1.51, 43.68], [1.65, 1.31, 42.83], [3.17, 7.42, 41.67], [1.65, 2.74, 41.46], [3.17, 4.02, 41.24], [1.65, 5.2, 41.35], [1.64, 6.92, 40.61], [3.17, 0.93, 39.79], [1.64, 2.04, 39.53], [3.17, 3.48, 39.38], [3.17, 6.38, 39.45], [3.17, 4.99, 38.26], [1.65, 1.91, 37.59], [1.65, 4.92, 37.26], [3.17, 1.82, 36.59], [1.65, 7.93, 35.56], [3.17, 3.29, 35.44], [1.65, 4.66, 35.33], [3.17, 5.79, 35.03], [3.17, 7.5, 34.4], [1.65, 1.57, 33.77], [3.17, 2.7, 33.47], [1.65, 4.06, 33.36], [1.65, 7.07, 33.24], [1.65, 5.54, 32.21], [3.17, 2.44, 31.54], [3.17, 5.45, 31.21], [1.65, 2.37, 30.55], [1.65, 0.97, 29.37], [1.63, 3.87, 29.45], [3.17, 5.32, 29.21], [1.63, 6.43, 28.99], [3.18, 0.43, 28.22], [3.18, 2.11, 27.49], [1.69, 3.33, 27.57], [3.16, 4.58, 27.38], [3.17, 7.57, 27.06], [3.18, 6.55, 25.38], [1.45, 6.23, 25.02], [4.7, 9.14, 43.68], [3.17, 8.94, 42.83], [4.7, 15.05, 41.67], [3.17, 10.37, 41.46], [4.7, 11.65, 41.24], [3.17, 12.84, 41.35], [3.17, 14.55, 40.61], [4.7, 8.57, 39.79], [3.17, 9.68, 39.53], [4.7, 11.12, 39.38], [4.7, 14.01, 39.45], [4.7, 12.62, 38.26], [3.17, 9.54, 37.59], [3.17, 12.56, 37.26], [4.7, 9.45, 36.59], [3.17, 0.29, 35.56], [4.7, 10.93, 35.44], [3.17, 12.29, 35.33], [4.7, 13.42, 35.03], [4.7, 15.13, 34.4], [3.17, 9.2, 33.77], [4.7, 10.34, 33.47], [3.17, 11.7, 33.36], [3.17, 14.7, 33.24], [3.17, 13.18, 32.21], [4.7, 10.07, 31.54], [4.7, 13.09, 31.21], [3.17, 10.0, 30.53], [3.17, 8.6, 29.33], [3.18, 11.5, 29.41], [4.71, 12.94, 29.28], [3.18, 14.04, 29.01], [4.67, 8.07, 28.18], [4.68, 9.8, 27.44], [3.17, 11.02, 27.5], [4.76, 12.27, 27.38], [4.71, 15.21, 27.15], [4.69, 13.72, 26.03], [3.18, 13.15, 25.33], [0.12, 1.51, 43.68], [4.7, 1.31, 42.83], [0.12, 7.42, 41.67], [4.7, 2.74, 41.46], [0.12, 4.02, 41.24], [4.7, 5.2, 41.35], [4.7, 6.92, 40.61], [0.12, 0.93, 39.79], [4.7, 2.04, 39.53], [0.12, 3.48, 39.38], [0.12, 6.38, 39.45], [0.12, 4.99, 38.26], [4.7, 1.91, 37.59], [4.7, 4.92, 37.26], [0.12, 1.82, 36.59], [4.7, 7.93, 35.56], [0.12, 3.29, 35.44], [4.7, 4.66, 35.33], [0.12, 5.79, 35.03], [0.12, 7.5, 34.4], [4.7, 1.57, 33.77], [0.12, 2.7, 33.47], [4.7, 4.06, 33.36], [4.7, 7.07, 33.24], [4.7, 5.54, 32.21], [0.12, 2.44, 31.54], [0.12, 5.45, 31.21], [4.7, 2.37, 30.55], [4.71, 0.96, 29.38], [4.72, 3.87, 29.43], [0.12, 5.29, 29.3], [4.7, 6.43, 29.0], [0.13, 0.45, 28.22], [0.12, 2.17, 27.47], [4.66, 3.36, 27.55], [0.15, 4.62, 27.38], [0.08, 7.62, 27.12], [0.09, 6.03, 26.17], [4.75, 5.64, 25.17]], "largest_force_eV_per_A": 0.071}, "notes_on_the_results": {"warnings": ["In r²SCAN's narrower gaps the two crystals' bands overlap, so charge that passes between them may make the offsets too small."]}, "run_times": ["structure search with the learned potential PET-MAD and D3 (228 atoms): 893 s on 16 vCPUs (AMD EPYC).", "r²SCAN+rVV10 potentials and edges of a bulk crystal in our DFT code, 2 runs (6 to 13 atoms): 5 to 10 s each on 16 vCPUs (AMD EPYC, Intel Xeon).", "HSE06 band edges of a bulk crystal in our DFT code, 2 runs (6 to 13 atoms): 10 to 13 s each on 16 vCPUs (AMD EPYC, Intel Xeon).", "r²SCAN+rVV10 relaxation of a slab in our DFT code, 3 runs (72 to 228 atoms): 241 to 2,372 s each on 16 vCPUs (Intel Xeon).", "r²SCAN+rVV10 single point of a slab in our DFT code, 3 runs (72 to 228 atoms): 78 to 458 s each on 16 vCPUs (Intel Xeon)."]}